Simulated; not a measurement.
{"material": "R-3m SrZrN₂(10-14) on P2/c InNbO₄(11-1)", "family": "junctions of semiconductors and insulators", "design": {"substrate": "InNbO4", "film": "SrZrN2", "fit": 1}, "method": "One abrupt interface between two stoichiometric slabs in vacuum, at 0 K, with the film strained to the substrate. Indices are on the axes of each space group's standard setting. Each crystal was relaxed beforehand in r²SCAN+rVV10 in VASP. The learned potential PET-MAD ranked its faces and endings, and with D3 chose the arrangement, and but for magnetic metals and some other magnets set the film's thinning and inner displacements and each slab's far face, which DFT holds as they are. r²SCAN+rVV10 in our DFT code (PAW, 480 eV, dipole correction) relaxed up to 6 Å on each side of the interface, and the same atoms of each slab alone, for up to three pairs of endings. The values are those of the pair with the highest work of separation less the cost of its two cuts, which is the potential's less what the bare slabs gain in DFT. Band edges are those of the unstrained bulk crystals in HSE06, plus any spin–orbit shift, lined up by the atoms' potentials in each slab's middle, and followed to the interface along any field there. The spin–orbit shifts of InNbO₄ and SrZrN₂ are from r²SCAN in VASP. A bare slab's levels follow its field only until a band edge reaches the Fermi level, but the dipole follows it all the way, as the joined cell's levels do.", "check_against_measurements": {"summary": "The valence offsets were compared with published measurements on 103 pairs, whatever face was measured, and the conduction offsets on 40, many of them derived from measured gaps. They were 0.91 and 0.93 eV off (root mean square). Half of the valence offsets were within 0.38 eV, but 19 missed by over 1 eV, and the worst by 3.9 eV. Sorted afterwards, those with a face that is said to be made neutral by a partly filled plane, or with a warning of a field, did no better than predicting no change, and those with a gap of over 6 eV were about 1.2 eV off. The work and the dipole are unchecked. About a fifth of the library was added after this comparison: most of its magnets, ordered alloys and semimetals, every crystal of over 24 atoms, and those with Pr, Nd or a noble gas.", "properties": {"valence offset": {"bar": "missed, with a mean error in a change of 0.92 eV, against a bar of 0.35 and 1.76 for predicting no change", "least_change_taken_as_resolved": "0.95 eV"}, "conduction offset": {"bar": "missed, with a mean error in a change of 0.70 eV, against a bar of 0.35 and 1.42 for predicting no change", "least_change_taken_as_resolved": "0.95 eV"}}}, "known_limit": "Our DFT code often warns that a k-mesh, which is shifted off Γ, lacks the crystal's symmetry. For 107 bulk crystals with that warning, the HSE06 gaps were within 0.1 eV of VASP's. Its effect on the slabs is untested.", "warnings": ["Nothing tests how far the two crystals would react in time, or whether this interface could be grown. Other faces, endings or oxygen contents can give very different values."], "caution": "Some of these results are doubtful; see the notes after them.", "substrate": {"formula": "InNbO4", "space_group": "P2/c", "lattice_lengths_A": [4.849, 5.783, 5.146], "face": "(11-1)", "cells_in_the_ending": 1, "outer_planes_before_relaxing": "O₂, O at 0.4 Å, InNbO₂ at 1.0 Å, InNb at 1.4 Å", "on_the_relaxed_bare_face": "each element's outermost atom lies at a depth of 0.0 Å for O, 0.8 Å for In and 0.9 Å for Nb", "hse06_gap_eV": 4.83, "r2scan_rvv10_gap_without_spin_orbit_coupling_eV": 3.82, "spin_orbit_coupling_included": true, "bare_ionisation_energy_eV": 8.43, "bare_electron_affinity_eV": 3.6}, "film": {"formula": "SrZrN2", "space_group": "R-3m", "lattice_lengths_A": [3.37, 3.37, 17.731], "face": "(10-14)", "cells_in_the_ending": 1, "outer_planes_before_relaxing": "SrZrN, N at 0.3 Å, SrZrN at 2.5 Å, N at 2.8 Å", "on_the_relaxed_bare_face": "each element's outermost atom lies at a depth of 0.0 Å for Sr, 0.2 Å for N and 0.5 Å for Zr", "note": "The lattice lengths are the unstrained crystal's, and the bare levels the strained film's.", "hse06_gap_eV": 1.15, "r2scan_rvv10_gap_without_spin_orbit_coupling_eV": 0.6, "spin_orbit_coupling_included": true, "bare_ionisation_energy_eV": null, "bare_electron_affinity_eV": null}, "fit": "2 cells of SrZrN₂(10-14) on 1 of InNbO₄(11-1), with [1-210] along [101], in 47.6 Å² and 152 atoms; the film is strained by +4.3% and −4.3% in the plane and +0.5% along its normal", "values": {"valence_offset_eV": 2.43, "conduction_offset_eV": -1.25, "work_of_separation_J_per_m2": 1.96, "shortest_distance_across_A": 1.96, "interface_dipole_eV": -2.52, "alignment": "straddling (type I), with the lower conduction edge in SrZrN₂ and the higher valence edge in SrZrN₂"}, "standard_errors": {"valence_offset_eV": 0.07, "conduction_offset_eV": 0.07, "interface_dipole_eV": 0.07}, "definitions": {"valence_offset_eV": "The film's valence edge less the substrate's.", "conduction_offset_eV": "The film's conduction edge less the substrate's.", "work_of_separation_J_per_m2": "The energy to part the interface into two relaxed slabs, with the film still strained.", "shortest_distance_across_A": "The shortest distance between an atom of the substrate and one of the film.", "interface_dipole_eV": "How far joining raises the film's levels against the substrate's, from where a common vacuum level puts them.", "standard_errors": "Rough allowances for tied endings, a field in a slab, charge in r²SCAN's bands or a semimetal's gap on the k-mesh. They aren't statistical, and leave out the method's own error."}, "search": ["the learned potential PET-MAD, with D3's dispersion, relaxed 32 placings, and has a work of separation of 1.98 J/m² for this one", "InNbO₄ ends, before relaxing and in one cell of its face, in O₂, O at 0.4 Å, InNbO₂ at 1.0 Å, InNb at 1.4 Å", "SrZrN₂ ends, before relaxing and in one cell of its face, in SrZrN, N at 0.3 Å, SrZrN at 2.5 Å, N at 2.8 Å"], "other_endings": [], "bonding": "shortest distance across 1.96 Å (N–Nb, the film's atom first); contacts within 1.17 times their covalent radii and 0.7 Å of both atoms' shortest: N–Nb 2.1 per nm² at 1.96 Å, Zr–O 4.2 per nm² at 2.14–2.16 Å, N–In 2.1 per nm² at 2.27 Å, Sr–O 8.4 per nm² at 2.52–2.92 Å, Sr–In 2.1 per nm² at 3.08 Å", "structure": {"cell_A": [[7.008, 0.0, 0.0], [3.292, 6.792, 0.0], [0.0, 0.0, 56.0]], "symbols": "O O O Nb In O O In Nb O O O O O O Nb In O O In Nb O O O O O O Nb In O O In Nb O O O O O O Nb In O O In Nb O O O O O O Nb In O O In Nb O O O O O O Nb In O O In Nb O O O N Sr Zr N N Sr Zr N N Sr Zr N N Sr Zr N N Sr Zr N N Sr Zr N N Sr Zr N N Sr Zr N N Sr Zr N N Sr Zr N N Sr Zr N N Sr Zr N N Sr Zr N N Sr Zr N N Sr Zr N N Sr Zr N N Sr Zr N N Sr Zr N N Sr Zr N N Sr Zr N", "substrate_atoms": 72, "positions_from_the_learned_potential_A": [[1.98, 0.88, 7.17], [4.65, 0.94, 7.28], [7.06, 2.97, 7.4], [6.76, 6.6, 8.12], [5.08, 2.92, 7.99], [3.01, 3.46, 7.97], [5.28, 5.14, 7.99], [3.29, 5.56, 8.53], [1.47, 2.26, 8.28], [8.17, 5.49, 8.86], [7.16, 0.76, 9.19], [2.97, 0.9, 9.52], [5.29, 2.72, 10.1], [8.08, 2.82, 10.23], [3.44, 4.84, 10.56], [6.75, 1.39, 11.02], [8.35, 4.74, 11.03], [6.28, 5.28, 11.17], [5.33, 0.17, 11.31], [3.25, 0.68, 11.56], [4.88, 4.05, 11.5], [1.13, 0.58, 12.01], [3.44, 2.64, 12.25], [6.27, 2.74, 12.42], [8.59, 4.57, 13.15], [4.41, 4.67, 13.32], [6.73, 6.74, 13.57], [3.0, 3.24, 14.08], [4.64, 6.62, 14.1], [6.27, 0.35, 14.23], [1.58, 2.04, 14.38], [6.5, 2.55, 14.51], [8.15, 5.93, 14.52], [4.41, 2.44, 15.03], [6.74, 4.5, 15.29], [2.55, 4.6, 15.45], [4.88, 6.44, 16.19], [7.7, 6.54, 16.35], [6.73, 1.81, 16.61], [6.29, 5.11, 17.12], [4.64, 1.7, 17.13], [2.56, 2.21, 17.26], [4.87, 3.9, 17.41], [2.79, 4.42, 17.54], [1.14, 1.01, 17.55], [7.71, 4.31, 18.06], [10.03, 6.37, 18.32], [5.84, 6.47, 18.48], [4.89, 1.52, 19.21], [7.71, 1.62, 19.41], [3.0, 3.74, 19.65], [6.31, 0.17, 20.11], [7.93, 3.58, 20.21], [5.86, 4.16, 20.35], [8.15, 5.82, 20.54], [6.07, 6.31, 20.53], [4.44, 2.91, 20.52], [4.01, 6.22, 21.18], [3.01, 1.44, 21.27], [5.88, 1.59, 21.42], [8.18, 3.39, 22.31], [4.04, 3.46, 22.37], [6.23, 5.47, 23.38], [2.5, 2.06, 23.06], [4.14, 5.38, 23.22], [9.22, 6.02, 23.8], [1.14, 0.82, 23.71], [5.98, 1.41, 23.42], [7.72, 4.58, 24.19], [3.95, 1.25, 23.96], [6.44, 3.03, 24.59], [2.35, 3.36, 24.54], [2.57, 1.86, 48.6], [7.69, 6.64, 48.83], [7.95, 3.23, 48.37], [2.46, 4.82, 48.32], [7.91, 3.3, 46.31], [2.68, 1.4, 46.12], [2.47, 4.91, 46.14], [7.76, 6.3, 45.94], [2.53, 4.84, 43.88], [7.85, 2.94, 43.69], [7.74, 6.35, 43.67], [2.65, 1.03, 43.49], [7.74, 6.38, 41.43], [2.54, 4.48, 41.24], [2.65, 1.1, 41.22], [7.86, 2.57, 41.04], [2.65, 1.13, 38.99], [7.75, 6.02, 38.79], [7.86, 2.64, 38.78], [2.56, 4.11, 38.6], [7.86, 2.67, 36.54], [2.66, 0.77, 36.34], [2.55, 4.18, 36.33], [7.76, 5.65, 36.15], [2.55, 4.21, 34.09], [7.87, 2.31, 33.89], [7.76, 5.72, 33.88], [2.67, 0.4, 33.7], [7.76, 5.75, 31.64], [2.56, 3.85, 31.44], [2.67, 0.47, 31.43], [7.88, 1.94, 31.25], [2.71, 0.49, 29.27], [7.72, 5.41, 28.86], [7.89, 1.99, 28.94], [2.51, 3.53, 28.81], [1.01, 1.93, 26.89], [6.25, 0.13, 26.27], [5.86, 3.49, 26.62], [7.65, 5.02, 26.05], [6.08, 1.86, 48.6], [4.18, 6.64, 48.83], [4.45, 3.23, 48.37], [5.96, 4.82, 48.32], [4.41, 3.3, 46.31], [6.19, 1.4, 46.12], [5.98, 4.91, 46.14], [4.26, 6.3, 45.94], [6.04, 4.84, 43.88], [4.34, 2.94, 43.69], [4.24, 6.35, 43.67], [6.16, 1.03, 43.49], [4.24, 6.38, 41.43], [6.05, 4.48, 41.24], [6.15, 1.1, 41.22], [4.36, 2.57, 41.04], [6.15, 1.13, 38.99], [4.25, 6.02, 38.79], [4.35, 2.64, 38.78], [6.06, 4.11, 38.6], [4.35, 2.67, 36.54], [6.16, 0.77, 36.34], [6.06, 4.18, 36.33], [4.26, 5.65, 36.15], [6.06, 4.21, 34.09], [4.36, 2.31, 33.89], [4.26, 5.72, 33.88], [6.18, 0.4, 33.7], [4.26, 5.75, 31.64], [6.07, 3.85, 31.44], [6.17, 0.47, 31.43], [4.38, 1.94, 31.25], [6.11, 0.48, 29.19], [4.27, 5.44, 28.95], [4.41, 1.87, 29.04], [6.07, 3.47, 28.79], [4.33, 2.01, 26.84], [2.63, 0.18, 25.82], [2.68, 3.33, 26.69], [4.31, 4.91, 26.45]], "relaxed_positions_A": [[1.98, 0.88, 7.17], [4.65, 0.94, 7.28], [7.06, 2.97, 7.4], [6.76, 6.6, 8.12], [5.08, 2.92, 7.99], [3.01, 3.46, 7.97], [5.28, 5.14, 7.99], [3.29, 5.56, 8.53], [1.47, 2.26, 8.28], [8.17, 5.49, 8.86], [7.16, 0.76, 9.19], [2.97, 0.9, 9.52], [5.29, 2.72, 10.1], [8.08, 2.82, 10.23], [3.44, 4.84, 10.56], [6.75, 1.39, 11.02], [8.35, 4.74, 11.03], [6.28, 5.28, 11.17], [5.33, 0.17, 11.31], [3.25, 0.68, 11.56], [4.88, 4.05, 11.5], [1.13, 0.58, 12.01], [3.44, 2.64, 12.25], [6.27, 2.74, 12.42], [8.59, 4.57, 13.15], [4.41, 4.67, 13.32], [6.73, 6.74, 13.57], [3.0, 3.24, 14.08], [4.64, 6.62, 14.1], [6.27, 0.35, 14.23], [1.58, 2.04, 14.38], [6.5, 2.55, 14.51], [8.15, 5.93, 14.52], [4.41, 2.44, 15.03], [6.74, 4.5, 15.29], [2.55, 4.6, 15.45], [4.88, 6.44, 16.19], [7.7, 6.54, 16.35], [6.73, 1.81, 16.61], [6.29, 5.11, 17.12], [4.64, 1.7, 17.13], [2.56, 2.21, 17.26], [4.87, 3.9, 17.41], [2.79, 4.42, 17.54], [1.14, 1.01, 17.55], [7.71, 4.31, 18.06], [10.03, 6.37, 18.32], [5.84, 6.47, 18.48], [4.88, 1.54, 19.2], [7.71, 1.63, 19.37], [3.01, 3.74, 19.65], [6.31, 0.13, 20.13], [7.95, 3.56, 20.24], [5.88, 4.13, 20.32], [8.12, 5.79, 20.56], [6.03, 6.25, 20.57], [4.45, 2.91, 20.54], [3.99, 6.24, 21.12], [3.02, 1.42, 21.26], [5.89, 1.59, 21.4], [8.2, 3.32, 22.33], [4.06, 3.45, 22.38], [6.26, 5.43, 23.36], [2.56, 1.96, 23.06], [4.21, 4.92, 23.89], [9.28, 5.94, 23.8], [1.23, 0.8, 23.79], [6.12, 1.29, 23.36], [7.76, 4.56, 24.1], [4.05, 1.21, 23.94], [6.46, 2.98, 24.52], [2.45, 3.34, 24.5], [2.6, 1.86, 48.54], [7.72, 6.64, 48.78], [7.98, 3.23, 48.31], [2.49, 4.82, 48.27], [7.94, 3.3, 46.25], [2.71, 1.4, 46.06], [2.5, 4.91, 46.08], [7.79, 6.29, 45.88], [2.56, 4.84, 43.83], [7.88, 2.94, 43.63], [7.77, 6.35, 43.62], [2.68, 1.03, 43.44], [7.77, 6.38, 41.38], [2.57, 4.48, 41.18], [2.68, 1.09, 41.17], [7.89, 2.57, 40.99], [2.68, 1.13, 38.93], [7.78, 6.02, 38.73], [7.89, 2.63, 38.72], [2.59, 4.11, 38.54], [7.88, 2.67, 36.48], [2.69, 0.77, 36.28], [2.58, 4.17, 36.27], [7.79, 5.65, 36.09], [2.58, 4.21, 34.03], [7.9, 2.31, 33.84], [7.79, 5.71, 33.82], [2.7, 0.4, 33.64], [7.79, 5.75, 31.58], [2.59, 3.85, 31.39], [2.7, 0.46, 31.37], [7.91, 1.94, 31.19], [2.7, 0.52, 29.17], [7.76, 5.4, 28.84], [7.93, 1.94, 28.94], [2.56, 3.54, 28.75], [0.98, 1.97, 26.83], [6.25, 0.12, 26.21], [5.98, 3.41, 26.57], [7.71, 4.95, 26.01], [6.11, 1.86, 48.54], [4.21, 6.64, 48.78], [4.48, 3.23, 48.31], [5.99, 4.82, 48.27], [4.44, 3.3, 46.25], [6.22, 1.4, 46.06], [6.01, 4.91, 46.08], [4.29, 6.29, 45.88], [6.06, 4.84, 43.83], [4.37, 2.94, 43.63], [4.27, 6.35, 43.62], [6.19, 1.03, 43.44], [4.26, 6.38, 41.38], [6.08, 4.48, 41.18], [6.18, 1.09, 41.17], [4.39, 2.57, 40.99], [6.18, 1.13, 38.93], [4.28, 6.02, 38.73], [4.38, 2.63, 38.72], [6.09, 4.11, 38.54], [4.38, 2.67, 36.48], [6.19, 0.77, 36.28], [6.09, 4.17, 36.27], [4.29, 5.65, 36.09], [6.08, 4.21, 34.03], [4.39, 2.31, 33.84], [4.29, 5.71, 33.82], [6.21, 0.4, 33.64], [4.28, 5.75, 31.58], [6.1, 3.85, 31.39], [6.2, 0.46, 31.37], [4.41, 1.94, 31.19], [6.16, 0.5, 29.1], [4.31, 5.42, 28.85], [4.44, 1.89, 28.99], [6.09, 3.49, 28.72], [4.36, 2.03, 26.8], [2.72, 0.18, 25.82], [2.65, 3.29, 26.65], [4.37, 4.92, 26.15]], "largest_force_eV_per_A": 0.039}, "notes_on_the_results": {"warnings": ["The slab of SrZrN₂ carries a field, by which its levels are put 0.46 eV lower at the interface than in its middle. The values are less sure for that.", "In the slab of SrZrN₂, the elements' potentials have shifted from the bulk's by amounts that differ by 0.36 eV, and their mean places its edges.", "The comparison with measurements had no search of the whole zone, and took every spin–orbit shift from r²SCAN, so it doesn't test how the edges of InNbO₄ are found here."], "why_null": "Values of bare_ionisation_energy_eV and bare_electron_affinity_eV that aren't known to be sound are left out."}, "run_times": ["structure search with the learned potential PET-MAD and D3 (152 atoms): 269 s on 16 vCPUs (AMD EPYC).", "r²SCAN+rVV10 potentials and edges of a bulk crystal in our DFT code, 2 runs (4 to 12 atoms): 5 to 7 s each on 16 vCPUs (AMD EPYC).", "HSE06 band edges of a bulk crystal in our DFT code, 2 runs (4 to 12 atoms): 10 to 13 s each on 16 vCPUs (AMD EPYC).", "r²SCAN+rVV10 relaxation of a slab in our DFT code, 3 runs (72 to 152 atoms): 130 to 2,604 s each on 16 vCPUs (Intel Xeon).", "r²SCAN+rVV10 single point of a slab in our DFT code, 3 runs (72 to 152 atoms): 59 to 277 s each on 16 vCPUs (Intel Xeon).", "HSE06 band edges of InNbO₄, at listed points and over the zone, in our DFT code (12 atoms): 20 s on 16 vCPUs (Intel Xeon).", "HSE06 band edges of SrZrN₂, at listed points and over the zone, in our DFT code (4 atoms): 11 s on 16 vCPUs (AMD EPYC)."]}